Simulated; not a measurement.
{"property": "segregation of a dopant, solute or vacancy to a planar fault", "host": "Si", "host_structure": "diamond-cubic", "fault": "extrinsic stacking fault on (1 1 1)", "guest": "Zr on a site of Si, neutral", "series": ["Guests on sites of Si at the extrinsic stacking fault on (1 1 1) in diamond-cubic Si"], "definition": "A segregation energy is that of the cell with the guest at a site, less that with it at the reference, 14.5 Å from the fault's middle. A negative one means that the fault binds the guest. The record is for this charge alone, which needn't be the stable one.", "method": "r²SCAN in VASP 6.6.1, with plane waves and PAW, in a fixed periodic cell of 240 sites, in which the faults lie 31 Å apart and the guest 13.3 Å from its images. The learned potential PET-MAD, which knows no charge, relaxed 24 starts, with the guest or its neighbours pushed off each site. r²SCAN relaxed every atom, from each ideal site and from a form off it, and from six pushes of the guest or a neighbour, shaken and without symmetry. It took the PAW files Si and Zr_sv, and our own optimiser moved the atoms. Any Bader charges are critic2's, on VASP's grid, and any moments are within the PAW spheres. The plane waves had a cutoff of 350 eV, with Gaussian smearing of 0.01 eV, and energies are taken to zero width. The k-mesh was 2×2×1, shifted off Γ. Each final structure was run with and without spin, unless it had closed shells and a gap of over 0.4 eV, and the lower state kept. HSE06 and PBEsol repeated the main sites as single points on r²SCAN's structures, at 350 and 350 eV. The structures were scaled by 0.999 for PBEsol, which brings the pure host to that functional's own volume. HSE06 began from r²SCAN's spin, at the one k-point (¼, ¼, ¼) and with a coarser grid for the orbitals, and its energies add r²SCAN's change from those to its own mesh and grid. There is no spin–orbit coupling, and no vibration or temperature. Neighbours are listed out to 2.87 Å, or to 1.22 times the nearest one's distance if that is more. The clean fault's and the perfect crystal's values are from smaller cells, with their own meshes and cutoffs.", "known_errors": "No segregation energy has been checked against a measurement. Wider or longer cells moved ten guests' energies by 0.003 eV (3%) on average, and at most by 0.019. A search with about three times the starts, and harder shakes, changed one of 32 cases drawn at random by over 0.01 eV: an interstitial H, by 0.08. None of those guests had a lone pair. Any checks and tests that are quoted were made in another program, our DFT code, on like cells. On 33 cases in semiconductors, the two programs' segregation energies differed on average by 0.005 eV (2%) in r²SCAN and 0.004 (2%) in HSE06, and at most by 0.04 of 1.5 eV.", "doubts": ["Some of these results are doubtful; see the notes after them."], "sites": [{"height_ang": -1.18, "r2SCAN": {"without_the_guest": {"stacking": "cubic", "neighbours_ang": "4 Si at 2.355"}, "neighbours_ang": "3 Si at 2.557, 1 Si at 2.830, 1 Si at 2.953, 3 Si at 3.089", "move_off_the_site_ang": 1.02, "bader_charge_e": 1.3, "gap_on_a_mesh_that_misses_the_band_edges_eV": 0.93}}, {"height_ang": -1.96, "r2SCAN": {"without_the_guest": {"stacking": "hexagonal", "neighbours_ang": "3 Si at 2.356, 1 Si at 2.374"}, "neighbours_ang": "1 Si at 2.591, 3 Si at 2.607", "move_off_the_site_ang": 0.03, "bader_charge_e": 1.4, "gap_on_a_mesh_that_misses_the_band_edges_eV": 0.96}}, {"height_ang": -4.34, "r2SCAN": {"without_the_guest": {"stacking": "hexagonal", "neighbours_ang": "3 Si at 2.357, 1 Si at 2.374"}, "neighbours_ang": "1 Si at 2.589, 3 Si at 2.608", "move_off_the_site_ang": 0.03, "bader_charge_e": 1.4, "gap_on_a_mesh_that_misses_the_band_edges_eV": 0.98}}, {"height_ang": -5.13, "r2SCAN": {"without_the_guest": {"stacking": "cubic", "neighbours_ang": "4 Si at 2.356"}, "neighbours_ang": "3 Si at 2.557, 1 Si at 2.836, 1 Si at 2.946, 3 Si at 3.092", "move_off_the_site_ang": 1.02, "bader_charge_e": 1.3, "gap_on_a_mesh_that_misses_the_band_edges_eV": 0.99}}, {"height_ang": -13.76, "r2SCAN": {"without_the_guest": {"stacking": "cubic", "neighbours_ang": "4 Si at 2.355"}, "neighbours_ang": "3 Si at 2.545, 1 Si at 2.859", "move_off_the_site_ang": 0.89, "bader_charge_e": 1.4, "gap_on_a_mesh_that_misses_the_band_edges_eV": 0.96}}, {"height_ang": 14.54, "role": "the reference", "stands_at_eV": 0.0, "r2SCAN": {"without_the_guest": {"stacking": "cubic", "neighbours_ang": "4 Si at 2.355"}, "neighbours_ang": "3 Si at 2.546, 1 Si at 2.856", "move_off_the_site_ang": 0.89, "bader_charge_e": 1.4, "gap_on_a_mesh_that_misses_the_band_edges_eV": 0.96}}], "change_in_the_fault's_energy_for_each_percent_of_those_sites_mJ_per_m2": {"about": "It's an estimate for dilute guests spread at random, with no segregation. One part sums the energies on the 8 atomic planes of Si nearest the fault, and is uncertain by about 0.5, from the reference alone. The other is from the fault's own stress, as each per cent changes the lattice by +0.109%, taken as alike along all axes.", "r2SCAN": -21.4, "its_parts": {"from_the_lattice": 1.5}}, "relaxation_volume_at_the_reference_from_the_cell's_pressure_r2SCAN_ang3": 6.6, "clean_fault_r2SCAN": {"energy_mJ_per_m2": 42.3, "expansion_along_the_normal_ang": 0.036, "volume_for_each_site_ang3": 20.15}, "perfect_crystal_r2SCAN": {"space_group": "Fd-3m (227)", "unstrained_cell_to_which_the_indices_refer": {"a_ang": 5.44, "b_ang": 5.44, "c_ang": 5.44, "alpha": 90.0, "beta": 90.0, "gamma": 90.0}, "bulk_modulus_at_fixed_shape_and_sites_GPa": 98, "unstrained_gap_on_its_own_denser_mesh_eV": 0.78}, "structures_r2SCAN": {"about": "The atoms are those nearest the guest, in Å from it, with z along the fault's normal.", "cell_ang": [[11.54, -6.663, 0.0], [0.0, 13.325, 0.0], [0.0, 0.0, 31.444]], "at_a_height_of_-1.18_ang": ["Zr 0.000 0.000 0.000", "Si 2.201 -1.269 0.292", "Si 0.001 2.540 0.293", "Si -2.201 -1.270 0.291", "Si 0.001 0.000 -2.830", "Si 0.001 0.001 2.953", "Si -1.985 -1.146 -2.069", "Si 1.986 -1.146 -2.069", "Si 0.001 2.293 -2.069", "Si -1.963 -3.437 1.054", "Si -3.958 0.019 1.054", "Si 1.965 -3.437 1.054", "Si -1.994 3.421 1.054", "Si 1.996 3.420 1.054", "Si 3.960 0.019 1.054"], "at_the_reference": ["Zr 0.000 0.000 0.000", "Si 0.884 0.511 2.332", "Si 0.851 -2.043 -1.260", "Si -1.345 1.758 -1.260", "Si 2.331 1.346 -0.955", "Si -1.140 -0.658 2.862", "Si -1.168 -2.931 -0.336", "Si -3.123 0.454 -0.336", "Si -1.158 -2.885 2.038", "Si -3.077 0.440 2.038", "Si -3.110 -1.795 -1.098", "Si 2.722 -3.000 -0.292", "Si -1.237 3.857 -0.292", "Si 2.745 -0.723 2.932", "Si -1.258 1.550 -3.560", "Si 0.713 -1.864 -3.560", "Si 0.747 2.739 2.932"]}, "notes_on_the_results": {"doubts": ["The lowest form found isn't the same at every site, so a lower one may have been missed at some.", "Every method takes the structures that r²SCAN prefers. At one or more sites, PBEsol probably prefers another form, so from its own lowest structures its energies would differ."]}, "run_times": ["r²SCAN relaxation of the perfect crystal, in VASP (2 atoms): 40 s on 16 vCPUs (AMD EPYC).", "r²SCAN relaxation of a fault, with single points of it and of the perfect crystal, in VASP (20 atoms): 206 s on 32 vCPUs (AMD EPYC).", "a search of a guest's sites and forms on the learned potential PET-MAD (240 atoms): 157 s on 16 vCPUs (AMD EPYC).", "r²SCAN runs of the wide cell without a guest, in VASP, 2 runs (240 atoms): 748 to 2,368 s each on 32 vCPUs (AMD EPYC).", "r²SCAN relaxation and single point of a guest at one site, in VASP, 48 runs (240 atoms): 1,490 to 7,679 s each on 32 vCPUs (AMD EPYC, Intel Xeon).", "HSE06 single points on r²SCAN's structures, in VASP, 3 runs (240 atoms): 1,686 to 2,901 s each on 32 vCPUs (AMD EPYC, Intel Xeon).", "PBEsol search for the perfect crystal's volume, in VASP (2 atoms): 10 s on 16 vCPUs (Intel Xeon).", "PBEsol single points on r²SCAN's structures, in VASP, 3 runs (240 atoms): 257 to 373 s each on 32 vCPUs (AMD EPYC)."]}